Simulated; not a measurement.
{"formula": "Cm4Se7S", "space_group": "P1", "property": "effective masses", "method": {"name": "r²SCAN without spin–orbit coupling or phonons, as the bare bands' conductivity masses, averaged over each edge's carriers at 300 K", "program": "The DFT code and BoltzTraP2 26.3.1", "known_error": "We have no test on magnets or on f bands, whose masses depend strongly on the functional."}, "notes": ["A carrier's mass is the harmonic mean over directions.", "The distance to the next band is the least at one k-point, among the states within 0.1 eV of the edge.", "The moments are held in their order, which a real crystal may have lost at 300 K. Another order, even of nearly the same energy, can halve or double a heavy mass.", "In reality an actinide's 5f bands are much changed by spin–orbit coupling and by correlation, which are left out, so the figures for any edge that is made of them are only a rough guide.", "The remaining notes are on the crystal's structure and ground state.", "Nearly all the compounds of Cm from which the hull is built are copies of like elements' compounds, so a missing competing phase is likelier than usual.", "r²SCAN can choose the wrong magnetic order, or give one to a crystal that really has none."], "caution": "The crystal's structure or ground state is in some doubt; see the notes after the results.", "structure": {"cell": {"a": 4.13, "b": 8.326, "c": 8.355, "alpha": 90.15, "beta": 90.03, "gamma": 89.95}, "sites": [["Cm", "1a", 0, 0, 0], ["Cm", "1a", 0.0499, 0.4997, 0.0101], ["Cm", "1a", 0.4845, 0.7613, 0.5611], ["Cm", "1a", 0.5605, 0.249, 0.5601], ["Se", "1a", 0.0313, 0.5016, 0.6524], ["Se", "1a", 0.0909, 0.2445, 0.2868], ["Se", "1a", 0.4599, 0.0077, 0.2802], ["Se", "1a", 0.5145, 0.753, 0.9146], ["Se", "1a", 0.5306, 0.2513, 0.9145], ["Se", "1a", 0.583, 0.5099, 0.2829], ["Se", "1a", 0.951, 0.7474, 0.2862], ["S", "1a", 0.0114, 0.0008, 0.6511]], "relaxed_in": "r²SCAN", "starting_structure": "a guess, made by putting other elements into another crystal's structure, with its cell estimated from like compounds, by learned potentials and a fit to DFT's volumes"}, "values": {"electron_mass_mₑ": 0.43, "electron_masses_by_direction_mₑ": {"at 3° from a": 0.35, "at 3° from b": 0.41, "along c": 0.61}, "electron_density_of_states_mass_mₑ": 0.44, "effective_density_of_conduction_states_at_300_K_per_cm3": 7.3e+18, "distance_to_the_next_conduction_band_of_its_spin_eV": 0.29, "hole_mass_mₑ": 0.24, "hole_masses_by_direction_mₑ": {"at 3° from b": 0.12, "at 3° from the normal to the bc plane": 0.26, "along c": 21}, "hole_density_of_states_mass_mₑ": 1.4, "effective_density_of_valence_states_at_300_K_per_cm3": 4.2e+19, "distance_to_the_next_valence_band_of_its_spin_eV": 0.01}, "ground_state": {"method": "r²SCAN", "program": "dft", "energy_above_hull_meV_per_atom": 8, "magnetic_order": "antiferromagnetic"}, "notes_on_the_results": {"notes": ["The magnetic cell is twice as large as the crystal's primitive cell. That folds the bands, so the next band can be the same one, brought from another wavevector.", "The remaining notes are on the crystal's structure and ground state.", "In r²SCAN, a gap as narrow as this crystal's is often half the real one, or less."]}, "run_times": {"this_property": ["r²SCAN single point with band energies, 8 runs (24 atoms, 144 k-points, spin-polarised): from 18 min (bands at 50 k-points) to 48 min (bands at 277 k-points) on 16 vCPUs (Intel Xeon), summing to 4.1 h.", "BoltzTraP2, band interpolation and Boltzmann transport (24 atoms, 14 bands, 814 irreducible k-points): 30 s on 4 vCPUs (AMD EPYC).", "Together these used 65 vCPU-hours."]}}